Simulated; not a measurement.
{"material": "I4/mcm Ba₃SiO₅(112) on Cmcm CaPtO₃(110)", "family": "junctions of semiconductors and insulators", "design": {"substrate": "CaPtO3", "film": "Ba3SiO5", "fit": 1}, "method": "One abrupt interface between two stoichiometric slabs in vacuum, at 0 K, with the film strained to the substrate. Indices are on the axes of each space group's standard setting. Each crystal was relaxed beforehand in r²SCAN+rVV10 in VASP. The learned potential PET-MAD ranked its faces and endings, and with D3 chose the arrangement, and but for magnetic metals and some other magnets set the film's thinning and inner displacements and each slab's far face, which DFT holds as they are. r²SCAN+rVV10 in our DFT code (PAW, 480 eV, dipole correction) relaxed up to 6 Å on each side of the interface, and the same atoms of each slab alone, for up to three pairs of endings. The values are those of the pair with the highest work of separation less the cost of its two cuts, which is the potential's less what the bare slabs gain in DFT. That pair's bare film is then compared, by its shape, with a table, made once beforehand, of the substrates that this library's calculations relaxed for the same cut of its face. Here the most like of them lies clearly above the lowest in a cell that tiles this one, of those with no more paired anions. So the film is also started from that lowest slab, strained to fit, and relaxed and run in the same way as the search's. It ends 0.11 J/m² lower, so the work of separation, the film's bare levels and the dipole are that film's. The field that carries the film's band edges to the interface in the joined cell is still fitted with the search's own film. Band edges are those of the unstrained bulk crystals in HSE06, plus any spin–orbit shift, lined up by the atoms' potentials in each slab's middle, and followed to the interface along any field there. The spin–orbit shifts of CaPtO₃ and Ba₃SiO₅ are from r²SCAN in VASP.", "check_against_measurements": {"summary": "The valence offsets were compared with published measurements on 103 pairs, whatever face was measured, and the conduction offsets on 40, many of them derived from measured gaps. They were 0.91 and 0.93 eV off (root mean square). Half of the valence offsets were within 0.38 eV, but 19 missed by over 1 eV, and the worst by 3.9 eV. Sorted afterwards, those with a face that is said to be made neutral by a partly filled plane, or with a warning of a field, did no better than predicting no change, and those with a gap of over 6 eV were about 1.2 eV off. The work and the dipole are unchecked. About a fifth of the library was added after this comparison: most of its magnets, ordered alloys and semimetals, every crystal of over 24 atoms, and those with Pr, Nd or a noble gas.", "properties": {"valence offset": {"bar": "missed, with a mean error in a change of 0.92 eV, against a bar of 0.35 and 1.76 for predicting no change", "least_change_taken_as_resolved": "0.95 eV"}, "conduction offset": {"bar": "missed, with a mean error in a change of 0.70 eV, against a bar of 0.35 and 1.42 for predicting no change", "least_change_taken_as_resolved": "0.95 eV"}}}, "known_limit": "Our DFT code often warns that a k-mesh, which is shifted off Γ, lacks the crystal's symmetry. For 107 bulk crystals with that warning, the HSE06 gaps were within 0.1 eV of VASP's. Its effect on the slabs is untested.", "warnings": ["Nothing tests how far the two crystals would react in time, or whether this interface could be grown. Other faces, endings or oxygen contents can give very different values."], "caution": "Some of these results are doubtful; see the notes after them.", "substrate": {"formula": "CaPtO3", "space_group": "Cmcm", "lattice_lengths_A": [3.142, 9.849, 7.357], "face": "(110)", "cells_in_the_ending": 1, "outer_planes_before_relaxing": "O₂, Ca at 0.4 Å, Pt₂O at 1.0 Å, O at 1.4 Å", "on_the_relaxed_bare_face": "each element's outermost atom lies at a depth of 0.0 Å for O, 0.4 Å for Ca and 1.1 Å for Pt", "hse06_gap_eV": 3.1, "r2scan_rvv10_gap_without_spin_orbit_coupling_eV": 1.64, "spin_orbit_coupling_included": true, "bare_ionisation_energy_eV": 6.28, "bare_electron_affinity_eV": 3.19}, "film": {"formula": "Ba3SiO5", "space_group": "I4/mcm", "lattice_lengths_A": [7.252, 7.252, 11.241], "face": "(112)", "cells_in_the_ending": 1, "outer_planes_before_relaxing": "Ba₂O, BaO₂ at 1.3 Å, O at 1.6 Å, Si₂O₂ at 1.9 Å (the cut goes through a plane of Ba₄O₂, and leaves it partly filled, with Ba₂O)", "on_the_relaxed_bare_face": "each element's outermost atom lies at a depth of 0.0 Å for Ba, 0.1 Å for O and 1.6 Å for Si", "note": "The lattice lengths are the unstrained crystal's, and the bare levels the strained film's.", "hse06_gap_eV": 4.94, "r2scan_rvv10_gap_without_spin_orbit_coupling_eV": 3.93, "spin_orbit_coupling_included": true, "bare_ionisation_energy_eV": 3.33, "bare_electron_affinity_eV": -1.61}, "fit": "1 cell of Ba₃SiO₅(112) on 2 of CaPtO₃(110), with [11-1] along [001], in 76.1 Å² and 250 atoms; the film is strained by +0.8% and −3.3% in the plane and +0.8% along its normal", "values": {"valence_offset_eV": 0.37, "conduction_offset_eV": 2.21, "work_of_separation_J_per_m2": 0.95, "shortest_distance_across_A": 2.28, "interface_dipole_eV": -2.59, "alignment": "staggered (type II), with the lower conduction edge in CaPtO₃ and the higher valence edge in Ba₃SiO₅"}, "standard_errors": {"valence_offset_eV": 0.12, "conduction_offset_eV": 0.12, "work_of_separation_J_per_m2": 0.05, "shortest_distance_across_A": 0.03, "interface_dipole_eV": 0.11}, "definitions": {"valence_offset_eV": "The film's valence edge less the substrate's.", "conduction_offset_eV": "The film's conduction edge less the substrate's.", "work_of_separation_J_per_m2": "The energy to part the interface into two relaxed slabs, with the film still strained.", "shortest_distance_across_A": "The shortest distance between an atom of the substrate and one of the film.", "interface_dipole_eV": "How far joining raises the film's levels against the substrate's, from where a common vacuum level puts them.", "standard_errors": "Rough allowances for tied endings or joined cells, a field in a slab, charge in r²SCAN's bands or a semimetal's gap on the k-mesh. They aren't statistical, and leave out the method's own error."}, "search": ["the learned potential PET-MAD, with D3's dispersion, relaxed 48 placings of 2 pairs of endings, and has a work of separation of 1.14 J/m² for this one, against its own bare slabs", "CaPtO₃ ends, before relaxing and in one cell of its face, in O₂, Ca at 0.4 Å, Pt₂O at 1.0 Å, O at 1.4 Å", "Ba₃SiO₅ ends, before relaxing and in one cell of its face, in Ba₂O, BaO₂ at 1.3 Å, O at 1.6 Å, Si₂O₂ at 1.9 Å (the cut goes through a plane of Ba₄O₂, and leaves it partly filled, with Ba₂O)"], "other_endings": ["with CaPtO₃ ending in O, O at 0.8 Å, Ca at 1.1 Å, Pt₂O at 1.8 Å (the cut goes through a plane of O₂, and leaves it partly filled, with O), the search's own cells rank 0.07 J/m² behind in the same DFT, and that pair was taken no further", "another pair of endings ties with the first, in this ranking or in the potential's alone, so its values could have come first"], "bonding": "shortest distance across 2.28 Å (O–Ca, the film's atom first); contacts within 1.17 times their covalent radii and 0.7 Å of both atoms' shortest: O–Ca 6.6 per nm² at 2.28–2.78 Å, Ba–O 10.5 per nm² at 2.63–3.26 Å, Ba–Pt 2.6 per nm² at 3.28–3.53 Å", "structure": {"cell_A": [[0.0, 7.357, 0.0], [-10.338, 0.0, 0.0], [0.0, 0.0, 57.6]], "symbols": "O O Ca O Pt Pt O Ca O O O O Ca O Pt Pt O Ca O O O O Ca O Pt Pt O Ca O O O O Ca O Pt Pt O Ca O O O O Ca O Pt Pt O Ca O O O O Ca O Pt Pt O Ca O O O O Ca O Pt Pt O Ca O O O O Ca O Pt Pt O Ca O O O O Ca O Pt Pt O Ca O O O O Ca O Pt Pt O Ca O O O O Ca O Pt Pt O Ca O O O O Ca O Pt Pt O Ca O O O O Ca O Pt Pt O Ca O O O O Ca O Pt Pt O Ca O O O O Ca O Pt Pt O Ca O O O O Ca O Pt Pt O Ca O O Ba Ba O O O Ba O Si Si O O O Ba O O O Ba Ba Ba Ba O O O Ba O Si Si O O O Ba O O O Ba Ba Ba Ba O O O Ba O Si Si O O O Ba O O O Ba Ba Ba Ba O O O Ba O Si Si O O O Ba O O O Ba Ba Ba Ba O O O Ba O Si Si O O O Ba O O O Ba Ba", "substrate_atoms": 160, "positions_from_the_learned_potential_A": [[-1.87, 7.21, 7.02], [-1.87, 3.85, 7.02], [-0.74, 1.85, 7.45], [-3.98, 5.52, 7.74], [-3.35, 3.72, 8.2], [-3.35, 7.33, 8.2], [-2.69, 1.85, 8.5], [-0.92, 5.53, 8.47], [-0.05, 0.32, 9.24], [-0.05, 3.36, 9.24], [-2.92, 7.06, 10.12], [-2.92, 3.98, 10.12], [-1.7, 1.84, 10.48], [-0.19, 5.52, 10.8], [-4.61, 3.68, 11.16], [-4.61, 7.36, 11.16], [-3.84, 1.84, 11.43], [-2.2, 5.52, 11.85], [-1.13, 0.35, 12.27], [-1.13, 3.33, 12.27], [-3.88, 7.01, 13.05], [-3.88, 4.03, 13.05], [-2.73, 1.84, 13.41], [-1.17, 5.52, 13.91], [-0.39, 3.68, 14.16], [-0.39, 0.0, 14.16], [-4.78, 1.84, 14.4], [-3.23, 5.52, 14.9], [-2.08, 0.35, 15.27], [-2.08, 3.33, 15.27], [-4.83, 7.01, 16.04], [-4.83, 4.03, 16.04], [-3.68, 1.84, 16.4], [-2.13, 5.52, 16.9], [-1.35, 3.68, 17.15], [-1.35, 0.0, 17.15], [-0.57, 1.84, 17.4], [-4.18, 5.52, 17.89], [-3.04, 0.35, 18.26], [-3.04, 3.33, 18.26], [-0.62, 7.01, 19.03], [-0.62, 4.03, 19.03], [-4.64, 1.84, 19.4], [-3.08, 5.52, 19.89], [-2.3, 3.68, 20.14], [-2.3, 0.0, 20.14], [-1.52, 1.84, 20.39], [-5.14, 5.52, 20.89], [-3.99, 0.35, 21.25], [-3.99, 3.33, 21.25], [-1.57, 7.01, 22.03], [-1.57, 4.03, 22.03], [-0.42, 1.84, 22.39], [-4.04, 5.52, 22.89], [-3.26, 3.68, 23.14], [-3.26, 0.0, 23.14], [-2.48, 1.84, 23.38], [-0.92, 5.52, 23.88], [-4.95, 0.35, 24.25], [-4.95, 3.33, 24.25], [-2.53, 7.02, 25.02], [-2.52, 4.01, 25.01], [-1.43, 1.84, 25.42], [-5.01, 5.52, 25.9], [-4.21, 3.69, 26.11], [-4.22, 7.35, 26.13], [-3.45, 1.84, 26.45], [-1.91, 5.52, 26.86], [-0.72, 0.31, 27.21], [-0.71, 3.37, 27.21], [-3.58, 7.02, 28.03], [-3.54, 4.03, 27.99], [-2.51, 1.82, 28.69], [-0.88, 5.49, 28.89], [-5.37, 3.67, 29.05], [-5.37, 0.04, 29.15], [-4.64, 1.86, 29.37], [-3.0, 5.43, 29.87], [-1.66, 0.08, 30.36], [-1.65, 3.49, 30.27], [-7.04, 7.21, 7.02], [-7.04, 3.85, 7.02], [-5.91, 1.85, 7.45], [-9.15, 5.52, 7.74], [-8.52, 3.72, 8.2], [-8.52, 7.33, 8.2], [-7.86, 1.85, 8.5], [-6.09, 5.53, 8.47], [-5.22, 0.32, 9.24], [-5.22, 3.36, 9.24], [-8.09, 7.06, 10.12], [-8.09, 3.98, 10.12], [-6.87, 1.84, 10.48], [-5.36, 5.52, 10.8], [-9.78, 3.68, 11.16], [-9.78, 7.36, 11.16], [-9.01, 1.84, 11.43], [-7.37, 5.52, 11.85], [-6.3, 0.35, 12.27], [-6.3, 3.33, 12.27], [-9.04, 7.01, 13.05], [-9.04, 4.03, 13.05], [-7.9, 1.84, 13.41], [-6.34, 5.52, 13.91], [-5.56, 3.68, 14.16], [-5.56, 0.0, 14.16], [-9.95, 1.84, 14.4], [-8.4, 5.52, 14.9], [-7.25, 0.35, 15.27], [-7.25, 3.33, 15.27], [-10.0, 7.01, 16.04], [-10.0, 4.03, 16.04], [-8.85, 1.84, 16.4], [-7.3, 5.52, 16.9], [-6.52, 3.68, 17.15], [-6.52, 0.0, 17.15], [-5.74, 1.84, 17.4], [-9.35, 5.52, 17.89], [-8.21, 0.35, 18.26], [-8.21, 3.33, 18.26], [-5.78, 7.01, 19.03], [-5.78, 4.03, 19.03], [-9.81, 1.84, 19.4], [-8.25, 5.52, 19.89], [-7.47, 3.68, 20.14], [-7.47, 0.0, 20.14], [-6.69, 1.84, 20.39], [-10.31, 5.52, 20.89], [-9.16, 0.35, 21.25], [-9.16, 3.33, 21.25], [-6.74, 7.01, 22.03], [-6.74, 4.03, 22.03], [-5.59, 1.84, 22.39], [-9.21, 5.52, 22.89], [-8.43, 3.68, 23.14], [-8.43, 0.0, 23.14], [-7.65, 1.84, 23.38], [-6.09, 5.52, 23.88], [-10.12, 0.35, 24.25], [-10.12, 3.33, 24.25], [-7.7, 7.03, 25.03], [-7.7, 4.0, 25.02], [-6.59, 1.83, 25.42], [-10.14, 5.52, 25.87], [-9.37, 3.67, 26.12], [-9.38, 0.01, 26.13], [-8.62, 1.84, 26.44], [-7.17, 5.54, 27.13], [-5.88, 0.29, 27.21], [-5.89, 3.41, 27.13], [-8.73, 7.1, 28.02], [-8.7, 3.94, 27.99], [-7.78, 1.87, 28.66], [-6.1, 5.54, 29.19], [-0.13, 3.63, 29.09], [-0.17, 7.35, 29.12], [-9.82, 1.81, 29.65], [-6.54, 5.44, 31.55], [-6.55, 0.27, 30.66], [-6.76, 3.39, 30.36], [-0.59, 4.61, 50.42], [-6.43, 0.06, 50.58], [-8.41, 5.37, 50.35], [-1.84, 6.62, 49.31], [-4.46, 6.61, 49.5], [-3.07, 1.67, 49.45], [-3.07, 4.26, 49.32], [-3.19, 5.82, 48.87], [-8.39, 5.82, 48.79], [-5.83, 1.88, 49.11], [-0.54, 2.5, 49.13], [-8.28, 0.08, 48.66], [-8.34, 2.62, 48.55], [-9.73, 5.23, 48.05], [-7.11, 5.17, 48.01], [-3.32, 5.82, 47.23], [-5.79, 0.08, 46.93], [-0.54, 0.12, 47.03], [-5.13, 3.76, 47.15], [-1.33, 3.79, 46.94], [-3.19, 1.61, 46.75], [-7.05, 2.44, 45.82], [-9.68, 2.45, 45.82], [-8.36, 4.94, 45.58], [-8.39, 0.15, 45.41], [-8.37, 1.76, 45.13], [-3.2, 1.79, 45.11], [-0.62, 5.45, 45.12], [-5.78, 5.45, 45.12], [-3.22, 3.39, 44.81], [-3.2, 5.93, 44.61], [-4.51, 1.09, 44.43], [-1.88, 1.08, 44.44], [-8.37, 1.93, 43.5], [-0.63, 3.44, 43.21], [-5.77, 3.44, 43.21], [-10.25, 7.11, 43.21], [-6.49, 7.13, 43.21], [-8.37, 4.96, 42.92], [-1.89, 5.8, 41.99], [-4.52, 5.8, 41.98], [-3.2, 0.96, 41.81], [-3.19, 3.5, 41.61], [-3.2, 5.1, 41.31], [-8.37, 5.13, 41.29], [-5.78, 1.44, 41.3], [-0.61, 1.44, 41.3], [-8.39, 6.73, 40.99], [-8.37, 1.91, 40.79], [-9.68, 4.43, 40.61], [-7.05, 4.43, 40.63], [-3.2, 5.27, 39.68], [-5.8, 6.78, 39.39], [-0.6, 6.79, 39.39], [-5.08, 3.1, 39.39], [-1.32, 3.11, 39.39], [-3.2, 0.94, 39.1], [-7.06, 1.78, 38.17], [-9.69, 1.79, 38.16], [-8.36, 4.3, 37.99], [-8.35, 6.84, 37.79], [-8.37, 1.09, 37.48], [-3.2, 1.12, 37.46], [-0.61, 4.79, 37.52], [-5.79, 4.81, 37.62], [-3.18, 2.72, 37.18], [-3.21, 5.27, 36.98], [-4.52, 0.43, 36.81], [-1.89, 0.42, 36.77], [-8.4, 1.29, 35.86], [-0.65, 2.74, 35.43], [-5.82, 2.76, 35.58], [-10.2, 6.45, 35.63], [-6.48, 6.51, 35.52], [-8.28, 4.49, 35.34], [-1.94, 5.05, 34.31], [-4.52, 5.07, 34.66], [-3.11, 0.26, 34.08], [-3.32, 2.83, 33.86], [-3.36, 4.45, 33.7], [-8.29, 4.34, 33.71], [-5.73, 0.72, 33.74], [-0.52, 0.43, 33.63], [-8.33, 5.84, 33.01], [-8.65, 1.21, 32.59], [-9.63, 3.53, 33.28], [-6.93, 3.63, 33.18], [-3.6, 5.01, 32.16], [-0.61, 5.51, 32.13], [-5.06, 2.18, 31.96]], "relaxed_positions_A": [[-1.87, 7.21, 7.02], [-1.87, 3.85, 7.02], [-0.74, 1.85, 7.45], [-3.98, 5.52, 7.74], [-3.35, 3.72, 8.2], [-3.35, 7.33, 8.2], [-2.69, 1.85, 8.5], [-0.92, 5.53, 8.47], [-0.05, 0.32, 9.24], [-0.05, 3.36, 9.24], [-2.92, 7.06, 10.12], [-2.92, 3.98, 10.12], [-1.7, 1.84, 10.48], [-0.19, 5.52, 10.8], [-4.61, 3.68, 11.16], [-4.61, 7.36, 11.16], [-3.84, 1.84, 11.43], [-2.2, 5.52, 11.85], [-1.13, 0.35, 12.27], [-1.13, 3.33, 12.27], [-3.88, 7.01, 13.05], [-3.88, 4.03, 13.05], [-2.73, 1.84, 13.41], [-1.17, 5.52, 13.91], [-0.39, 3.68, 14.16], [-0.39, 0.0, 14.16], [-4.78, 1.84, 14.4], [-3.23, 5.52, 14.9], [-2.08, 0.35, 15.27], [-2.08, 3.33, 15.27], [-4.83, 7.01, 16.04], [-4.83, 4.03, 16.04], [-3.68, 1.84, 16.4], [-2.13, 5.52, 16.9], [-1.35, 3.68, 17.15], [-1.35, 0.0, 17.15], [-0.57, 1.84, 17.4], [-4.18, 5.52, 17.89], [-3.04, 0.35, 18.26], [-3.04, 3.33, 18.26], [-0.62, 7.01, 19.03], [-0.62, 4.03, 19.03], [-4.64, 1.84, 19.4], [-3.08, 5.52, 19.89], [-2.3, 3.68, 20.14], [-2.3, 0.0, 20.14], [-1.52, 1.84, 20.39], [-5.14, 5.52, 20.89], [-3.99, 0.35, 21.25], [-3.99, 3.33, 21.25], [-1.57, 7.01, 22.03], [-1.57, 4.03, 22.03], [-0.42, 1.84, 22.39], [-4.04, 5.52, 22.89], [-3.26, 3.68, 23.14], [-3.26, 0.0, 23.14], [-2.48, 1.84, 23.38], [-0.92, 5.52, 23.88], [-4.95, 0.35, 24.25], [-4.95, 3.33, 24.25], [-2.53, 7.02, 25.02], [-2.52, 4.03, 25.02], [-1.41, 1.84, 25.39], [-5.05, 5.52, 25.93], [-4.21, 3.69, 26.11], [-4.22, 7.36, 26.12], [-3.43, 1.85, 26.44], [-1.92, 5.53, 26.85], [-0.71, 0.33, 27.2], [-0.71, 3.37, 27.19], [-3.55, 7.03, 28.04], [-3.54, 4.06, 27.99], [-2.5, 1.84, 28.62], [-0.89, 5.48, 28.85], [-5.37, 3.74, 29.04], [-5.34, 0.08, 29.1], [-4.61, 1.91, 29.32], [-2.97, 5.42, 29.85], [-1.57, 0.07, 30.36], [-1.63, 3.45, 30.23], [-7.04, 7.21, 7.02], [-7.04, 3.85, 7.02], [-5.91, 1.85, 7.45], [-9.15, 5.52, 7.74], [-8.52, 3.72, 8.2], [-8.52, 7.33, 8.2], [-7.86, 1.85, 8.5], [-6.09, 5.53, 8.47], [-5.22, 0.32, 9.24], [-5.22, 3.36, 9.24], [-8.09, 7.06, 10.12], [-8.09, 3.98, 10.12], [-6.87, 1.84, 10.48], [-5.36, 5.52, 10.8], [-9.78, 3.68, 11.16], [-9.78, 7.36, 11.16], [-9.01, 1.84, 11.43], [-7.37, 5.52, 11.85], [-6.3, 0.35, 12.27], [-6.3, 3.33, 12.27], [-9.04, 7.01, 13.05], [-9.04, 4.03, 13.05], [-7.9, 1.84, 13.41], [-6.34, 5.52, 13.91], [-5.56, 3.68, 14.16], [-5.56, 0.0, 14.16], [-9.95, 1.84, 14.4], [-8.4, 5.52, 14.9], [-7.25, 0.35, 15.27], [-7.25, 3.33, 15.27], [-10.0, 7.01, 16.04], [-10.0, 4.03, 16.04], [-8.85, 1.84, 16.4], [-7.3, 5.52, 16.9], [-6.52, 3.68, 17.15], [-6.52, 0.0, 17.15], [-5.74, 1.84, 17.4], [-9.35, 5.52, 17.89], [-8.21, 0.35, 18.26], [-8.21, 3.33, 18.26], [-5.78, 7.01, 19.03], [-5.78, 4.03, 19.03], [-9.81, 1.84, 19.4], [-8.25, 5.52, 19.89], [-7.47, 3.68, 20.14], [-7.47, 0.0, 20.14], [-6.69, 1.84, 20.39], [-10.31, 5.52, 20.89], [-9.16, 0.35, 21.25], [-9.16, 3.33, 21.25], [-6.74, 7.01, 22.03], [-6.74, 4.03, 22.03], [-5.59, 1.84, 22.39], [-9.21, 5.52, 22.89], [-8.43, 3.68, 23.14], [-8.43, 0.0, 23.14], [-7.65, 1.84, 23.38], [-6.09, 5.52, 23.88], [-10.12, 0.35, 24.25], [-10.12, 3.33, 24.25], [-7.7, 7.02, 25.03], [-7.7, 4.02, 25.02], [-6.59, 1.84, 25.39], [-10.17, 5.52, 25.88], [-9.38, 3.68, 26.11], [-9.38, 0.01, 26.12], [-8.61, 1.84, 26.43], [-7.16, 5.54, 27.16], [-5.89, 0.31, 27.19], [-5.88, 3.37, 27.16], [-8.72, 7.09, 28.01], [-8.69, 3.95, 27.98], [-7.76, 1.87, 28.61], [-6.05, 5.59, 29.26], [-0.12, 3.62, 29.06], [-0.16, 7.34, 29.09], [-9.78, 1.8, 29.59], [-6.24, 5.75, 31.86], [-6.6, 0.38, 30.48], [-6.76, 3.44, 30.28], [-0.57, 4.64, 50.35], [-6.41, 0.09, 50.51], [-8.38, 5.4, 50.28], [-1.81, 6.65, 49.24], [-4.44, 6.63, 49.43], [-3.04, 1.7, 49.39], [-3.04, 4.29, 49.25], [-3.16, 5.85, 48.81], [-8.36, 5.85, 48.72], [-5.8, 1.91, 49.04], [-0.51, 2.53, 49.06], [-8.25, 0.11, 48.59], [-8.31, 2.64, 48.49], [-9.7, 5.26, 47.98], [-7.08, 5.2, 47.94], [-3.29, 5.85, 47.17], [-5.76, 0.11, 46.87], [-0.51, 0.15, 46.96], [-5.1, 3.79, 47.09], [-1.31, 3.82, 46.88], [-3.16, 1.64, 46.69], [-7.02, 2.46, 45.75], [-9.66, 2.48, 45.75], [-8.34, 4.97, 45.51], [-8.36, 0.18, 45.35], [-8.35, 1.78, 45.06], [-3.17, 1.82, 45.05], [-0.59, 5.48, 45.06], [-5.76, 5.48, 45.06], [-3.19, 3.41, 44.74], [-3.18, 5.96, 44.54], [-4.49, 1.12, 44.37], [-1.85, 1.11, 44.38], [-8.34, 1.96, 43.43], [-0.61, 3.47, 43.14], [-5.75, 3.47, 43.14], [-10.22, 7.14, 43.14], [-6.46, 7.16, 43.14], [-8.35, 4.99, 42.86], [-1.86, 5.82, 41.92], [-4.5, 5.83, 41.91], [-3.17, 0.99, 41.74], [-3.16, 3.53, 41.54], [-3.18, 5.13, 41.24], [-8.34, 5.16, 41.23], [-5.76, 1.46, 41.24], [-0.59, 1.47, 41.24], [-8.36, 6.76, 40.92], [-8.35, 1.94, 40.72], [-9.66, 4.46, 40.55], [-7.02, 4.45, 40.56], [-3.17, 5.3, 39.61], [-5.78, 6.81, 39.33], [-0.58, 6.81, 39.32], [-5.05, 3.13, 39.32], [-1.29, 3.14, 39.32], [-3.18, 0.97, 39.04], [-7.03, 1.81, 38.1], [-9.67, 1.81, 38.09], [-8.34, 4.33, 37.93], [-8.33, 6.87, 37.73], [-8.35, 1.11, 37.42], [-3.17, 1.16, 37.39], [-0.58, 4.79, 37.39], [-5.77, 4.81, 37.45], [-3.15, 2.76, 37.12], [-3.17, 5.32, 36.94], [-4.48, 0.49, 36.7], [-1.86, 0.45, 36.7], [-8.36, 1.32, 35.79], [-0.6, 2.74, 35.47], [-5.77, 2.87, 35.64], [-10.15, 6.46, 35.55], [-6.45, 6.57, 35.45], [-8.22, 4.5, 35.3], [-1.91, 4.97, 34.25], [-4.49, 5.09, 34.62], [-3.06, 0.23, 33.99], [-3.41, 2.8, 33.81], [-3.35, 4.42, 33.66], [-8.24, 4.32, 33.68], [-5.69, 0.17, 33.18], [-0.56, 0.37, 33.51], [-8.32, 5.82, 32.99], [-8.82, 1.2, 32.39], [-9.58, 3.49, 33.27], [-6.87, 3.6, 33.18], [-3.58, 4.98, 32.11], [-0.55, 5.4, 32.09], [-5.11, 2.17, 31.9]], "largest_force_eV_per_A": 0.029}, "notes_on_the_results": {"warnings": ["Alone, the slab of CaPtO₃ has states deep in its gap, as a face that isn't fully reconstructed does. Its bare levels, the dipole and the work may therefore be far from a real surface's, and so may the line-up where the crystals hardly bond.", "Ba₃SiO₅'s bare levels, and so the dipole, are those of its partly filled plane, and may be far from a real surface's. So may the line-up, where the crystals hardly bond.", "The joined cell has rearranged, moving an atom of Ca in CaPtO₃ by 2.7 Å, and another search could end elsewhere.", "Alone, the slab of Ba₃SiO₅ has rearranged, moving an atom of Ba by 3.2 Å. Its bare levels are that slab's, and the work is measured against it.", "The joined cell is the search's own, and wasn't started again from the lower bare film, so it may not be the lowest. A lower one would have a higher work, and could have another line-up and dipole.", "The comparison with measurements had each search's own bare slabs and joined cell, so it doesn't test a work that is found this way."]}, "run_times": ["structure search with the learned potential PET-MAD and D3 (250 atoms): 1,171 s on 16 vCPUs (AMD EPYC).", "r²SCAN+rVV10 potentials and edges of a bulk crystal in our DFT code, 2 runs (10 to 18 atoms): 5 to 9 s each on 16 vCPUs (AMD EPYC).", "HSE06 band edges of a bulk crystal in our DFT code, 2 runs (10 to 18 atoms): 6 to 22 s each on 16 vCPUs (AMD EPYC, Intel Xeon).", "r²SCAN+rVV10 relaxation of a slab in our DFT code, 5 runs (90 to 250 atoms): 93 to 2,269 s each on 16 vCPUs (AMD EPYC, Intel Xeon).", "r²SCAN+rVV10 single point of a slab in our DFT code, 5 runs (90 to 250 atoms): 78 to 784 s each on 16 vCPUs (Intel Xeon).", "r²SCAN+rVV10 relaxation of the film that starts from the table's slab in our DFT code (90 atoms): 189 s on 16 vCPUs (Intel Xeon).", "r²SCAN+rVV10 single point of the film that starts from the table's slab in our DFT code (90 atoms): 77 s on 16 vCPUs (Intel Xeon).", "HSE06 band edges of CaPtO₃, at listed points and over the zone, in our DFT code (10 atoms): 29 s on 16 vCPUs (Intel Xeon).", "HSE06 band edges of Ba₃SiO₅, at listed points and over the zone, in our DFT code (18 atoms): 20 s on 16 vCPUs (AMD EPYC)."]}